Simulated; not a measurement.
{"property": "wetting of a surface by a metal: the energies of its first pseudomorphic layers", "metal": "Ag", "substrate": "monolayer WS₂", "series": ["Whole layers on monolayer WS₂, by the metal", "Whole layers of Ag, by the substrate"], "slab": "It's one free-standing layer. Its cell has 3 atoms.", "method": "Plane-wave PAW DFT, with a dipole correction, a 15×15 k-mesh and 0.15 eV of Gaussian smearing, from which the energies are extrapolated to none. r²SCAN+rVV10 (cutoff 450 eV) chose the structures. PBEsol (420 eV) and rev-vdW-DF2 (420 eV) relaxed those again wherever they give a value, with no wider search. Each of these has its own lattice constant. In the DFT code each final energy had a search for lower electronic states with collinear spins, which doesn't try every magnetic order. There is no spin–orbit, zero-point or thermal term, and no vibrations were calculated. The free atom is in each method's lowest state, which needn't be the real atom's.", "search": "Each layer has one atom in the face's smallest cell. It was relaxed from several symmetric places on each of the lowest stacks so far. Each method then relaxed the best again from a shifted start with no symmetry, while the other places may be saddles. Structures in which the metal tears the sheet weren't searched for, and can lie lower. The face's smallest cell allows nothing with a longer period, such as a slightly denser or looser layer, a dislocation, a ripple, or an alloy or antiferromagnetic order within a layer, any of which could lie lower. The clean face is unreconstructed too, which favours wetting where the real one reconstructs.", "definitions": "A layer's energy is the best stack's with it less the best without it, for each atom, over the unstrained bulk metal. If the first is negative, a whole layer is lower than large islands on this bare surface, so the metal wets it in equilibrium. If it's positive, this pseudomorphic layer alone doesn't wet.", "known_errors": "This method missed our own mark against measurements. In r²SCAN+rVV10 the first layer's sign gave the observed growth in 29 of 35 pairs, and wrongly said 'wets' in 1 and 'does not wet' in 5, while guessing that metals alone are wetted gets 29. Most of the latter misses are cobalt's. Real growth needn't be in equilibrium, and no nitride or carbide was among those pairs. On twelve of their own faces, metals' layers, which should be zero, were within 0.04 eV of it (about 1% of their cohesive energies). The smallest cell can hold a layer that isn't stable. ", "layers'_energies_over_the_bulk_metal_eV": {"layer 1": {"r²SCAN+rVV10": 0.99, "PBEsol": 0.98, "rev-vdW-DF2": 0.83}, "layer 2": {"r²SCAN+rVV10": 0.16, "PBEsol": 0.14, "rev-vdW-DF2": 0.16}, "layer 3": {"r²SCAN+rVV10": 0.04, "PBEsol": 0.02, "rev-vdW-DF2": 0.03}}, "agreement_on_the_sign": {"layer 1": "all 3 methods agree", "layer 2": "all 3 methods agree", "layer 3": "too close to tell, as a value is within 0.04 eV of zero"}, "first_layer's_change_of_the_surface_energy_J_per_m2": {"r²SCAN+rVV10": 1.82, "PBEsol": 1.84, "rev-vdW-DF2": 1.52}, "first_layer's_binding_against_free_atoms_eV": {"r²SCAN+rVV10": 2.18, "PBEsol": 2.1, "rev-vdW-DF2": 1.94}, "free_atom's_unpaired_electrons": {"r²SCAN+rVV10": 1.0, "PBEsol": 1.0, "rev-vdW-DF2": 1.0}, "bulk_metal_cohesive_energy_eV": {"r²SCAN+rVV10": 3.17, "PBEsol": 3.09, "rev-vdW-DF2": 2.77}, "in_r²SCAN+rVV10": {"surface_cell_ang": [[3.17, 0.0], [1.585, 2.745]], "bulk_metal": "fcc, with a = 4.077 Å", "principal_strains_of_the_layers_percent": {"against its own fcc (111)": [10.0, 10.0]}, "clean_slab": {"highest_filled_and_lowest_empty_level_on_the_mesh_from_the_vacuum_eV": [-5.95, -3.98]}, "with 1 layer": {"neighbours_beneath_from_the_first_layer_up": ["1 S at 2.78 Å, and straight above S at a depth of 2.78 Å"], "top_layer's_other_places_over_this_one_eV": {"2 S at 3.24 Å and 1 S at 3.68 Å": 0.04}, "bader_charges_from_the_first_layer_up_e": [0.04], "Hirshfeld_moments_from_the_first_layer_up_muB": [0.0], "top_layer's_d_band_centre_within_-10_to_8_eV_of_the_Fermi_level_eV": -3.65, "work_function_eV": 5.02, "atoms_ang": ["S 1.583 0.916 1.911", "W -0.002 0.001 3.476", "S 1.583 0.916 5.043", "Ag 1.591 0.911 7.822"]}, "with 2 layers": {"neighbours_beneath_from_the_first_layer_up": ["1 S at 2.63 Å, and straight above S at a depth of 2.63 Å", "3 Ag at 2.80 Å, and straight above W at a depth of 6.32 Å"], "bader_charges_from_the_first_layer_up_e": [0.08, -0.01], "Hirshfeld_moments_from_the_first_layer_up_muB": [0.0, 0.0], "top_layer's_d_band_centre_within_-10_to_8_eV_of_the_Fermi_level_eV": -4.16, "work_function_eV": 4.6, "atoms_ang": ["S 1.429 0.823 2.007", "W -0.156 -0.092 3.572", "S 1.429 0.823 5.145", "Ag 1.426 0.823 7.775", "Ag 4.596 2.653 9.894"]}, "with 3 layers": {"neighbours_beneath_from_the_first_layer_up": ["1 S at 2.56 Å, and straight above S at a depth of 2.56 Å", "3 Ag at 2.79 Å, and straight above W at a depth of 6.23 Å", "3 Ag at 2.79 Å"], "bader_charges_from_the_first_layer_up_e": [0.05, 0.04, -0.03], "Hirshfeld_moments_from_the_first_layer_up_muB": [0.0, 0.0, 0.0], "top_layer's_d_band_centre_within_-10_to_8_eV_of_the_Fermi_level_eV": -4.34, "work_function_eV": 3.87, "atoms_ang": ["S 1.428 0.823 2.057", "W -0.157 -0.092 3.620", "S 1.428 0.823 5.190", "Ag 1.427 0.823 7.750", "Ag 4.597 2.653 9.853", "Ag 7.767 4.483 11.958"]}}, "run_times": ["r²SCAN+rVV10 scan of a sheet's lattice constant in the DFT code (3 atoms): 13 s on 8 vCPUs (AMD EPYC).", "r²SCAN+rVV10 relaxation of a clean slab (3 atoms): 20 s on 16 vCPUs (AMD EPYC).", "r²SCAN+rVV10 relaxation of whole layers, with the search for lower states, in the DFT code, 16 runs (4 to 6 atoms): 35 to 116 s each on 8 vCPUs (AMD EPYC).", "r²SCAN+rVV10 relaxation of whole layers from a shifted start, with no symmetry, in the DFT code, 3 runs (4 to 6 atoms): 18 to 28 s each on 8 vCPUs (AMD EPYC).", "PBEsol scan of a sheet's lattice constant in the DFT code (3 atoms): 12 s on 8 vCPUs (AMD EPYC).", "PBEsol relaxation of a clean slab (3 atoms): 4 s on 16 vCPUs (AMD EPYC).", "PBEsol relaxation of whole layers, with the search for lower states, in the DFT code, 3 runs (4 to 6 atoms): 16 to 38 s each on 8 vCPUs (AMD EPYC).", "PBEsol relaxation of whole layers from a shifted start, with no symmetry, in the DFT code, 3 runs (4 to 6 atoms): 12 to 14 s each on 8 vCPUs (AMD EPYC).", "rev-vdW-DF2 scan of a sheet's lattice constant in the DFT code (3 atoms): 23 s on 8 vCPUs (AMD EPYC).", "rev-vdW-DF2 relaxation of a clean slab (3 atoms): 4 s on 16 vCPUs (AMD EPYC).", "rev-vdW-DF2 relaxation of whole layers, with the search for lower states, in the DFT code, 3 runs (4 to 6 atoms): 25 to 37 s each on 8 vCPUs (AMD EPYC).", "rev-vdW-DF2 relaxation of whole layers from a shifted start, with no symmetry, in the DFT code, 3 runs (4 to 6 atoms): 14 to 21 s each on 8 vCPUs (AMD EPYC).", "r²SCAN+rVV10 single point of a clean slab, with the search for lower states, in the DFT code (3 atoms): 15 s on 16 vCPUs (AMD EPYC).", "r²SCAN+rVV10 states of a free atom in the DFT code (1 atoms): 28 s on 8 vCPUs (AMD EPYC).", "r²SCAN+rVV10 relaxation of a bulk metal in the DFT code (1 atoms): 8 s on 8 vCPUs (AMD EPYC).", "PBEsol single point of a clean slab, with the search for lower states, in the DFT code (3 atoms): 9 s on 16 vCPUs (AMD EPYC).", "PBEsol states of a free atom in the DFT code (1 atoms): 9 s on 8 vCPUs (AMD EPYC).", "PBEsol relaxation of a bulk metal in the DFT code (1 atoms): 8 s on 8 vCPUs (AMD EPYC).", "rev-vdW-DF2 single point of a clean slab, with the search for lower states, in the DFT code (3 atoms): 11 s on 16 vCPUs (AMD EPYC).", "rev-vdW-DF2 states of a free atom in the DFT code (1 atoms): 23 s on 8 vCPUs (AMD EPYC).", "rev-vdW-DF2 relaxation of a bulk metal in the DFT code (1 atoms): 6 s on 8 vCPUs (AMD EPYC)."]}